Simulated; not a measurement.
{"series": "Mn clusters on monolayer h-BN", "what_changes": "the number of atoms", "about": "These values are gathered from the members' own records, and the series may have further members that aren't given here. A pair of members is compared in the methods that have both. The methods disagree on it if two put it in opposite orders, each by more than any stated margin, and it's otherwise too close to tell if one is within that margin. Signs are counted likewise. A percentage is null where the mean size is within the margin. Agreement between methods doesn't show that they're right.", "quantities": [{"quantity": "heaped less flat, for the whole cluster (positive if flat is lower), in eV", "methods_and_checks": ["Slab DFT in our DFT code, on the lowest flat and heaped clusters that a search with learned potentials and DFT found. Each semilocal method relaxed those, and any hybrid's or VASP's values are single points. A positive binding is a gain. One that breaks or much stretches a bond of the slab counts as reacted, and is used only where no other was found, or where most clusters react. A cluster is heaped if an atom sits on top of others, or stands over 1.2 Å above one and clearly further from the slab, so an upright one counts. Any other is called flat, and can be tilted, puckered or even three-dimensional. Either may be a saddle. This method missed our own marks against measurements. In r²SCAN+rVV10, dimers' binding on metals had a median error of 47% (0.09 eV; always guessing the measured median gives 34%), too strong in 6 of 14, with the right sign in 10 of 11 changes over 0.1 eV. Lone atoms' binding, nearly all on metals, had a median error of 26% (0.53 eV; always guessing the measured median gives 15%), too strong in 21 of 26, with the right sign in 48 of 62 changes over 0.1 eV. Whether the flat cluster of six is the lower gave the observed wetting in 50 of 59 pairs, and wrongly said 'wets' in 9 and 'does not wet' in 0, while guessing that metals alone are wetted gets 50. No nitride, silica or passivated face was among these. The search can miss a form's lowest cluster, and the slab, its mesh or a sheet's cell can be too small. A search of twice the effort from another seed, on 25 random pairs whose surface mostly stays intact, ended over 0.1 eV lower for 8 of 129 structures and as much higher for 1 (by at most 1.2 eV, or 11% of that one's binding against free atoms). It found 6 forms that the first hadn't, and missed 3. With a denser mesh (and a metal one layer thicker) or a wider sheet, the binding per atom of 12 clusters of four against free atoms moved by at most 0.09 eV (2%). Heaped less flat moved by at most 0.11 eV (10% of its mean size), but for one case whose new search missed the lowest heap, by 2.0 eV."], "members": [{"member": "2 atoms", "note": "Its own record lists doubts.", "r²SCAN+rVV10": 0.68, "PBEsol": -0.26, "rev-vdW-DF2": -0.03, "HSE06+D3(BJ)": 1.22}, {"member": "3 atoms", "note": "Its own record lists doubts.", "r²SCAN+rVV10": 0.35, "PBEsol": -0.44, "rev-vdW-DF2": -0.07}, {"member": "4 atoms", "note": "Its own record lists doubts.", "r²SCAN+rVV10": -0.69, "PBEsol": 0.48, "rev-vdW-DF2": 0.03, "HSE06+D3(BJ)": -0.73}, {"member": "5 atoms", "note": "Its own record lists doubts.", "r²SCAN+rVV10": -1.45}, {"member": "6 atoms", "note": "Its own record lists doubts.", "r²SCAN+rVV10": -2.02, "HSE06+D3(BJ)": -0.98}], "agreement": {"margin": 0.05, "all methods": {"on_each_member's_sign": {"agree": 1, "disagree": 3}, "on_each_pair's_order": {"agree": 2, "disagree": 2, "too_close_to_tell": 1}}, "PBEsol against r²SCAN+rVV10": {"on_each_member's_sign": {"agree": 0, "disagree": 3}, "on_each_pair's_order": {"agree": 1, "disagree": 2}, "mean_difference": -0.187, "mean_absolute_difference_as_percent_of_the_mean_size": 168.6, "mean_absolute_difference_in_changes_between_members_as_percent_of_their_mean_size": 154.0}, "rev-vdW-DF2 against r²SCAN+rVV10": {"on_each_member's_sign": {"agree": 0, "disagree": 1, "too_close_to_tell": 2}, "on_each_pair's_order": {"agree": 0, "disagree": 2, "too_close_to_tell": 1}, "mean_difference": -0.137, "mean_absolute_difference_as_percent_of_the_mean_size": 107.6, "mean_absolute_difference_in_changes_between_members_as_percent_of_their_mean_size": 104.4}, "HSE06+D3(BJ) against r²SCAN+rVV10": {"on_each_member's_sign": {"agree": 3, "disagree": 0}, "on_each_pair's_order": {"agree": 3, "disagree": 0}, "mean_difference": 0.513, "mean_absolute_difference_as_percent_of_the_mean_size": 47.8, "mean_absolute_difference_in_changes_between_members_as_percent_of_their_mean_size": 40.0}}}, {"quantity": "binding of the last atom, against a lone adatom, in eV", "methods_and_checks": ["Slab DFT in our DFT code, on the lowest flat and heaped clusters that a search with learned potentials and DFT found. Each semilocal method relaxed those, and any hybrid's or VASP's values are single points. A positive binding is a gain. One that breaks or much stretches a bond of the slab counts as reacted, and is used only where no other was found, or where most clusters react. A cluster is heaped if an atom sits on top of others, or stands over 1.2 Å above one and clearly further from the slab, so an upright one counts. Any other is called flat, and can be tilted, puckered or even three-dimensional. Either may be a saddle. This method missed our own marks against measurements. In r²SCAN+rVV10, dimers' binding on metals had a median error of 47% (0.09 eV; always guessing the measured median gives 34%), too strong in 6 of 14, with the right sign in 10 of 11 changes over 0.1 eV. Lone atoms' binding, nearly all on metals, had a median error of 26% (0.53 eV; always guessing the measured median gives 15%), too strong in 21 of 26, with the right sign in 48 of 62 changes over 0.1 eV. Whether the flat cluster of six is the lower gave the observed wetting in 50 of 59 pairs, and wrongly said 'wets' in 9 and 'does not wet' in 0, while guessing that metals alone are wetted gets 50. No nitride, silica or passivated face was among these. The search can miss a form's lowest cluster, and the slab, its mesh or a sheet's cell can be too small. A search of twice the effort from another seed, on 25 random pairs whose surface mostly stays intact, ended over 0.1 eV lower for 8 of 129 structures and as much higher for 1 (by at most 1.2 eV, or 11% of that one's binding against free atoms). It found 6 forms that the first hadn't, and missed 3. With a denser mesh (and a metal one layer thicker) or a wider sheet, the binding per atom of 12 clusters of four against free atoms moved by at most 0.09 eV (2%). Heaped less flat moved by at most 0.11 eV (10% of its mean size), but for one case whose new search missed the lowest heap, by 2.0 eV."], "members": [{"member": "2 atoms", "note": "Its own record lists doubts.", "r²SCAN+rVV10": 0.72, "PBEsol": 1.52, "rev-vdW-DF2": 0.74, "HSE06+D3(BJ)": -0.31}, {"member": "3 atoms", "note": "Its own record lists doubts.", "r²SCAN+rVV10": 1.34, "PBEsol": 1.59, "rev-vdW-DF2": 1.29}, {"member": "4 atoms", "note": "Its own record lists doubts.", "r²SCAN+rVV10": 2.01, "PBEsol": 2.4, "rev-vdW-DF2": 1.76}, {"member": "5 atoms", "note": "Its own record lists doubts.", "r²SCAN+rVV10": 1.95, "PBEsol": 3.68, "rev-vdW-DF2": 2.85}, {"member": "6 atoms", "note": "Its own record lists doubts.", "r²SCAN+rVV10": 2.2, "PBEsol": 2.94, "rev-vdW-DF2": 2.58}], "agreement": {"margin": 0.05, "all methods": {"on_each_member's_sign": {"agree": 4, "disagree": 1}, "on_each_pair's_order": {"agree": 8, "disagree": 2}}, "PBEsol against r²SCAN+rVV10": {"on_each_member's_sign": {"agree": 5, "disagree": 0}, "on_each_pair's_order": {"agree": 8, "disagree": 2}, "mean_difference": 0.782, "mean_absolute_difference_as_percent_of_the_mean_size": 47.6, "mean_absolute_difference_in_changes_between_members_as_percent_of_their_mean_size": 92.8}, "rev-vdW-DF2 against r²SCAN+rVV10": {"on_each_member's_sign": {"agree": 5, "disagree": 0}, "on_each_pair's_order": {"agree": 8, "disagree": 2}, "mean_difference": 0.2, "mean_absolute_difference_as_percent_of_the_mean_size": 19.5, "mean_absolute_difference_in_changes_between_members_as_percent_of_their_mean_size": 75.2}}}]}